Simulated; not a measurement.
{"formula": "K3CaIrO6", "space_group": "R-3c", "property": "magnetic ground state among collinear orders", "method": {"name": "r²SCAN", "program": "The DFT code, and the DFT code for spin–orbit coupling, in r²SCAN's locally collinear form", "known_error": "On oxides and halides that come out as metals without a U in our tests, it told rightly whether a magnet has a net moment or is an antiferromagnet in 25 of 44, and gave moments to 32 of 38 that have no magnetic order. Its competing phases and elements may have used any of our builds. Put on one zero, their energies agreed within 0.13 meV per atom in nine of ten, but about one magnetic run in fifty ended in another state."}, "notes": ["The moments are spins alone, and a site's is that within a sphere whose radius is about 0.4 of its atom's shortest bond. That holds only a third to three quarters of a 4d or 5d ion's spin.", "The values with spin–orbit coupling rest on a further run, with no atom moved and the spins started along c. All the others leave it out.", "The polarisation is averaged over about 0.1 eV.", "Without a U, r²SCAN can turn an insulating oxide or halide with moments into a metal.", "The magnetic orders were compared without spin–orbit coupling, which is strong on Ir, and can change which is lowest.", "r²SCAN can give a metal moments that are too large, or that the real one lacks, and can choose the wrong order."], "caution": "Some of these results are doubtful; see the notes after them.", "structure": {"cell": {"a": 10.276, "c": 11.603}, "sites": [["K", "18e", 0.3595, 0, 0.25], ["Ca", "6a", 0, 0, 0.25], ["Ir", "6b", 0, 0, 0], ["O", "36f", 0.0159, 0.1559, 0.4008]], "relaxed_in": "r²SCAN", "starting_structure": "a guess, made by putting other elements into another crystal's structure, and relaxing or resizing it with learned potentials"}, "values": {"magnetic_order": "ferromagnetic", "kind_of_order_is_decided_in_this_method": true, "net_moment_μB_per_formula_unit": 2.0, "magnetisation_T": 0.13, "site_moments_μB": {"Ir": 0.76, "O": 0.12}, "spin_polarisation_at_fermi_level_percent": 100, "whole_band_gap_of_the_insulating_spin_eV": 0.98, "with_spin_orbit": {"sizes_of_spin_moments_μB": {"Ir": 0.7}, "net_spin_moment_μB_per_formula_unit": 1.85}, "without_it_on_the_same_k_points": {"sizes_of_spin_moments_μB": {"Ir": 0.77}, "net_spin_moment_μB_per_formula_unit": 2.0}, "list_of_orders": [{"order": "parallel spins", "energy_meV_per_magnetic_atom": 0}, {"order": "spins opposed in none of the Ir–Ir pairs at 5.80 Å, 2/3 at 6.24 Å and 2/3 at 7.08 Å", "energy_meV_per_magnetic_atom": 8.2}, {"order": "spins opposed in half of the Ir–Ir pairs at 5.80 Å, 1/6 at 6.24 Å and 1/3 at 7.08 Å", "energy_meV_per_magnetic_atom": 12.8}, {"order": "spins opposed in half of the Ir–Ir pairs at 5.80 Å, half at 6.24 Å and 1/3 at 7.08 Å", "energy_meV_per_magnetic_atom": 21}, {"order": "spins opposed in all of the Ir–Ir pairs at 5.80 Å, 1/3 at 6.24 Å and 2/3 at 7.08 Å", "energy_meV_per_magnetic_atom": 23}]}, "ground_state": {"method": "r²SCAN", "program": "The DFT code, and the DFT code for spin–orbit coupling, in r²SCAN's locally collinear form", "energy_above_hull_meV_per_atom": 26}, "notes_on_the_results": {"notes": ["By their coarse meshes of k-points, the list's energies can be several meV off.", "This is the lowest state found from ten collinear starts. The list's distances and energies, per Ir, are from rougher runs with fewer k-points, on the structure relaxed from parallel spins. With the two compared states relaxed and with the full k-points, the best other state lies 8.0 meV per Ir higher. The list leaves out further states, from +24 up.", "The Ir ions lie on a symmetry axis and, by a rough count from the net moment, may have their d level partly filled. Uniform strains that split it led to no clearly lower state, but no run started from a Jahn–Teller distortion that alternates from ion to ion. So r²SCAN could have missed a gap that needs such a distortion, or an order of the orbitals or charges.", "It is a half-metal, with its gap in the minority spin.", "With spin–orbit coupling, Ir's spin density can point many ways within each atom, and r²SCAN has no unique form for that. The run with it takes the locally collinear form, which follows the spin's direction at each point. The gap and Ir's spin can depend strongly on that choice, and on the code. The projected form, which is the DFT code's default and takes only the spin along one axis, tends to give narrower gaps, and the multicollinear form wider ones. None is known to be the most accurate.", "The integral of the spin density's size, whatever its direction, is 1.95 μB per formula unit with the coupling and 2.09 without it."]}}